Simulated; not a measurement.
{"formula": "Sr5In2As", "space_group": "I4/mcm", "property": "plasma frequency and Fermi velocity", "method": {"name": "r²SCAN", "program": "The DFT code and BoltzTraP2 26.3.1", "known_error": "In our tests on 28 metals, its plasma frequencies missed the measured ones by 13% in the median and were mostly too high, most of all in the magnets Fe and FeSn, at 1.7 and 2.6 times the measured."}, "notes": ["BoltzTraP2 interpolated the bands from 864 irreducible k-points. The sums over the Fermi surface are at 300 K, without spin–orbit coupling. The plasma frequency is Drude's, unscreened. All electrons are taken to have one mean free path λ, which isn't calculated. Correlations that make electrons heavier are left out.", "These are the figures of the magnetic order that is given, and can change much with that order."], "values": {"plasma_frequency_eV": 1.65, "rms_fermi_velocity_1e5_m_per_s": 2.58, "resistivity_times_mean_free_path_1e-16_ohm_m2": 57.0, "lowest_plasma_frequency_eV": 0.48, "highest_plasma_frequency_eV": 1.99, "resistivity_times_mean_free_path_along_best_axis_1e-16_ohm_m2": 40.5, "resistivity_times_mean_free_path_along_worst_axis_1e-16_ohm_m2": 309}, "structure": {"cell": {"a": 8.333, "c": 16.645}, "sites": [["Sr", "4c", 0, 0, 0], ["Sr", "16l", 0.1721, 0.6721, 0.1521], ["In", "8h", 0.3776, 0.8776, 0], ["As", "4a", 0, 0, 0.25]], "relaxed_in": "r²SCAN", "starting_structure": "a guess, made by putting other elements into a known structure and scaling its cell"}, "ground_state": {"method": "r²SCAN", "program": "dft", "energy_above_hull_meV_per_atom": 98, "magnetic_order": "antiferromagnetic"}, "notes_on_the_results": {"notes": ["The plasma frequency is 1.99 eV in the ab plane and 0.48 along c, with a root mean square of 1.65. On their own k-mesh, these sums have 0.56 states per eV and atom at the Fermi level.", "The resistivity times λ is 40.5 × 10⁻¹⁶ Ω m² in the ab plane and 309 along c, with a harmonic mean of 57.0.", "The remaining notes are on the crystal's structure and ground state.", "Each spin is spread over several atoms or lies between them. The spin density's absolute value adds up to 0.88 μB per formula unit, and the moments within atomic spheres, without their signs, to 0.21. The state that counts as parallel spins has a net moment of 0.86 μB per formula unit. DFT often gives a metal weak moments that the real one lacks, so this one's may not be real."]}, "run_times": {"this_property": ["r²SCAN single point with band energies, 12 runs (32 atoms, 72 k-points, spin-polarised): from 2.2 min (bands at 15 k-points) to 11 min (bands at 354 k-points) on 16 vCPUs (Intel Xeon), summing to 85 min.", "BoltzTraP2, band interpolation and Boltzmann transport, 6 runs (32 atoms, 30 bands): from 2 s (15 irreducible k-points) to 14 s (864 irreducible k-points) on 16 vCPUs, summing to 36 s.", "Together these used 23 vCPU-hours."]}}